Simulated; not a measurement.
{"reaction": "SiCl(CH3)3 + Br → SiCl(CH2)(CH3)2 + HBr", "what": "Abstraction in the gas: Br takes H from C.", "about": "One reaction of two uncharged molecules in the gas. The first is a precursor for atomic layer or chemical vapour deposition, a fragment of one or the product of its earlier exchanges, and the other a co-reactant, etchant, by-product or radical that it may meet. Such reactions run where doses overlap, and are only analogues of those on a surface. The reaction was listed by rule, so the same pair may react faster in another way, and its molecules may never have been made. Each is taken as a monomer, though some, such as BH3 and many of Al's, dimerise. Formulas show which atoms are joined, and no multiple bonds.", "method": {"program": "PySCF 2.15.1, in Gaussian basis sets with density fitting. Elements beyond Kr have scalar-relativistic core potentials, and lighter ones no relativity.", "search": "The learned potential OrbMol-v2 searched each molecule's shapes, conformers and spins. It sought the path from random guesses with the bonds half made, and by drawing the free molecules together, and followed each saddle down on both sides. Isomers of one complex are taken to interconvert freely.", "structures": "The lowest few forms of each molecule and the lowest path's saddles were relaxed in ωB97X-D3(BJ), in def2-TZVP with def2-SVP on C and H. So were that path's intermediates, and the reactants' complex and the deepest one where the potential binds them by over 34 kJ/mol, in one whole spin. That functional also gave the harmonic vibrations (by finite differences), the dipoles, the Mayer bond orders and the Hirshfeld charges, whose free atoms are spherical, spin-restricted Hartree–Fock ones.", "energies": "Single points on those structures in def2-TZVPD, with no counterpoise correction. ωB97M-V is the main method, and each molecule has the spin that is lowest in it. Open shells are unrestricted, and so is a singlet saddle, pair's complex or molecule with a partly filled d shell, where ωB97X-D3(BJ) finds that lower. Those states were tested for stability only in that functional, from which the others start. The d⁰ molecules of Cr, Ru and Os were tested too, unless a doubt says otherwise, but are taken as open shells only where all four functionals prefer that by 8 kJ/mol or more, since exact exchange favours it. Other singlet molecules are restricted and untested. r²SCAN has no exact exchange, and usually puts barriers too low. Spin–orbit coupling is left out, but for the levels of free O, OH and halogen atoms, which are from separate first-order PBE0 runs in our DFT code.", "CCSD(T)": "On restricted Hartree–Fock orbitals with a frozen core, in def2-TZVPP, plus MP2's change on going to def2-QZVPP. It isn't extrapolated to a complete basis. Transition metals' outer s and p shells, and the d shells of Ga to Br and In to I, are correlated in these valence bases with no counterpoise correction, which overbinds their saddles and complexes (by up to 26 kJ/mol, or 39%, in a few tests in MP2).", "thermal_terms": "Ideal gases at 1 bar, of rigid rotors with unscaled harmonic vibrations, each in one conformer. The entropy of modes under about 100 cm⁻¹ is damped by Grimme's formula. All the methods share these terms.", "rates": "Transition-state theory from the free reactants over each saddle, with Eckart's tunnelling. That is in series with their meeting, as hard spheres 5 Å across, and with the products' parting, by detailed balance with such a meeting (or for a single product, with its falling apart at kT/h). They're forward rates, in the limit of high pressure, with any complex in a steady state. An error of 10 kJ/mol changes one eightfold at 300 °C. The shared entropies' error can be tenfold too, and isn't in the spread."}, "known_errors": ["Against measurements on small molecules, ωB97M-V missed three of our five marks. Its reaction enthalpies are off by 7 kJ/mol on average (8%) in 27 cases with no transition metal, which passed, and by 20 (24%) in 14 with one, which missed. Its 16 rates of abstraction are off threefold on average, which passed. Its 12 other rates are off twentyfold, and their changes between like cases by 106%, which missed. The worst are its only two of transition metals: Ti(NMe2)4 with NH3 is ten million times too slow, for no known reason, and Fe(CO)4 with H2, which changes spin, 20,000 times too fast. Its 20 activation energies are off by 7 kJ/mol (42%), which missed. In that order CCSD(T), which lacks that Ti case, is off by 6%, 16%, elevenfold, eightfold and 21%. Four more cases have no calculated rate. Nearly all the rates are of silanes and germanes, and none is of Mo, W, Ru, Rh or Ir, nor of an exchange between centres, a silylation, an addition to an oxo or a transfer of O.", "In 47 random cases with a rate, most of them small, a separate search from other random starts gave one over ten times higher in 1 (2%), by 300,000 times, and over ten times lower in 2.", "DFT refines only the potential's lowest saddle for a stage, unless that fails. "], "molecules": {"SiCl(CH3)3": {"spin": "singlet", "reacting_bonds": ["C–H 1.10 Å, order 0.93"], "charges_e": ["C -0.24"], "dipole_D": 2.32, "symmetry_number": 3}, "Br": {"spin": "doublet", "dipole_D": 0.0, "symmetry_number": 1}, "SiCl(CH2)(CH3)2": {"spin": "doublet", "dipole_D": 2.28, "symmetry_number": 1}, "HBr": {"spin": "singlet", "reacting_bonds": ["Br–H 1.42 Å, order 0.99"], "charges_e": ["Br -0.10"], "dipole_D": 0.95, "symmetry_number": 1}}, "reaction_enthalpy_at_298_K_kJ_mol": {"ωB97M-V": 68.1, "PW6B95-D3(BJ)": 62.0, "PBE0-D3(BJ)": 55.8, "r²SCAN-D4": 42.7, "CCSD(T)": 59.2, "range": "25.4 kJ/mol, 44% of their mean size", "signs": "agree"}, "of_which_zero_point_kJ_mol": -19.7, "reaction_entropy_at_298_K_J_mol_K": 41.4, "ωB97M-V_reaction_free_energy_at_1_bar_kJ_mol": {"100 °C": 52.8, "200 °C": 48.6, "300 °C": 44.4, "400 °C": 40.2}, "paths": [{"whole_spin": "doublet", "tries": 184, "path": "The lowest found. A lower one may exist.", "stages": [{"saddle_between": "the reactants' complex and the products' complex, by descents in DFT", "imaginary_mode_cm-1": "82i", "enthalpy_over_the_free_reactants_at_298_K_kJ_mol": {"ωB97M-V": 59.1, "PW6B95-D3(BJ)": 48.9, "PBE0-D3(BJ)": 38.1, "r²SCAN-D4": 25.3, "CCSD(T)": 51.4, "range": "33.8 kJ/mol, 76% of their mean size", "signs": "agree"}, "of_which_zero_point_kJ_mol": -16.0, "entropy_at_298_K_J_mol_K": -102.9, "parting": ["C–H 1.81 Å, order 0.16"], "forming": ["Br–H 1.47 Å, order 0.86"], "charge_on_the_first_reactants_atoms_e": 0.14, "spin_on_them": 0.86, "structure_Å": "C 0.00 0.00 0.00; H -0.58 0.13 0.93; H 0.94 -0.53 0.24; H 0.26 1.00 -0.39; Si -0.98 -0.95 -1.26; C -0.05 -1.16 -2.86; H 0.87 -1.75 -2.69; H -0.67 -1.67 -3.61; H 0.24 -0.17 -3.26; C -1.49 -2.60 -0.58; H -2.34 -2.70 0.11; H -2.41 -3.17 -2.03; H -0.80 -3.46 -0.57; Cl -2.72 0.09 -1.63; Br -3.07 -3.73 -3.22"}]}], "rates": {"°C": [100, 200, 300, 400], "log10_rate_constant_cm3_per_molecule_and_s": {"ωB97M-V": [-20.1, -18.2, -17.0, -16.1], "PW6B95-D3(BJ)": [-18.7, -17.1, -16.0, -15.3], "PBE0-D3(BJ)": [-17.2, -15.9, -15.1, -14.4], "r²SCAN-D4": [-15.4, -14.5, -13.9, -13.5], "CCSD(T)": [-19.0, -17.4, -16.3, -15.5], "range": [4.7, 3.7, 3.1, 2.6]}, "ωB97M-V_log10_chance_per_collision": [-10.6, -8.8, -7.6, -6.7], "ωB97M-V_limited_at_300_°C_by": "a saddle", "ωB97M-V_tunnelling_factor_at_the_highest_saddle": [1.0, 1.0, 1.0, 1.0]}, "doubts": ["Some of these results are doubtful; see the notes after them."], "notes_on_the_results": {"doubts": ["DFT didn't confirm the potential's lowest saddle for a stage of the doublet path, so the one given is from its next, which was up to 39 kJ/mol higher."]}, "run_times": ["search over shapes, conformers and spins, with the learned potential OrbMol-v2, 3 runs (2 to 14 atoms): 14 to 29 s each on 4 vCPUs (AMD EPYC).", "ωB97X-D3(BJ) relaxations and vibrations, and single points in four functionals, in PySCF, 2 runs (13 to 14 atoms): 277 to 279 s each on 8 vCPUs (AMD EPYC, Intel Xeon).", "ωB97X-D3(BJ) relaxations and vibrations, and single points in four functionals, in PySCF, 2 runs (1 to 2 atoms): 7 to 10 s each on 4 vCPUs (AMD EPYC).", "search for a reaction's path, with the learned potential OrbMol-v2, 2 runs (15 atoms): 306 to 352 s each on 16 vCPUs (AMD EPYC).", "ωB97X-D3(BJ) saddle search and vibrations, and single points in four functionals, in PySCF (15 atoms): 7,168 s on 8 vCPUs (Intel Xeon).", "CCSD(T) in a triple-zeta basis, and MP2 in that and a quadruple-zeta one, in PySCF (15 atoms): 5,348 s on 32 vCPUs (AMD EPYC).", "CCSD(T) in a triple-zeta basis, and MP2 in that and a quadruple-zeta one, in PySCF, 2 runs (13 to 14 atoms): 504 to 2,726 s each on 16 vCPUs (AMD EPYC).", "CCSD(T) in a triple-zeta basis, and MP2 in that and a quadruple-zeta one, in PySCF, 2 runs (1 to 2 atoms): 5 to 6 s each on 4 vCPUs (AMD EPYC)."]}